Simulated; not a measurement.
{"formula": "CuTa4Te4Se4", "space_group": "F-43m", "property": "orbital make-up of the electronic states", "method": {"name": "r²SCAN, with Löwdin's projections of the states", "program": "our DFT code", "known_error": "In our tests on 61 crystals, our DFT code and VASP agreed within 0.05 eV on a centre and 1 point on a share nine times in ten, but another choice of orbitals often changes a share by 10 to 60% of itself, and typically moves a centre by 0.1 eV, or by 0.3 for an early metal's d and 0.7 for a metal's p."}, "notes": ["Our DFT code projects the states on free atoms' orbitals, made orthogonal by Löwdin's method, and our own script averages over energy, so counts and shares are approximate.", "A shell's centre is the mean energy of the middle 80% of its filled states, over all its element's atoms, and its marks are the means around their 10% and 90% points. Its count includes its share of the bonds, so a formally empty shell has one too.", "Energies are from the Fermi level, and states are counted down to −12 eV, or −17 for Ta 5d, Te 5s, Te 5p and Se 4p. A shell may have gaps between its marks, so its centre is a mean and needn't be a level. Weight in a distant band can pull a mark far out, and the centre too.", "Densities of states are of both spins, and are converged to about 5%, except beside narrow peaks and in dips. Those at the Fermi level are averaged over about 0.1 eV, so beside a steep edge they take in its tail.", "The rest of the states lies in shells that aren't named, such as most elements' outer s, or in no orbital, as between the atoms. Most metals' empty p shells aren't projected on, so their neighbours' counts and shares take in part of that weight.", "These states are calculated without spin–orbit coupling, which would split Se 4p, Ta 5d and Te 5p."], "structure": {"cell": {"a": 10.855}, "sites": [["Cu", "4a", 0, 0, 0], ["Ta", "16e", 0.4006, 0.4006, 0.4006], ["Te", "16e", 0.1336, 0.1336, 0.1336], ["Se", "16e", 0.6308, 0.6308, 0.6308]], "relaxed_in": "r²SCAN", "starting_structure": "a guess, made by putting other elements into another crystal's structure, and relaxing or resizing it with learned potentials"}, "values": {"filled_shells": {"Cu 3d": {"electrons_per_atom": 9.7, "centre_eV": -2.47, "lower_mark_eV": -3.5, "upper_mark_eV": -1.1}, "Ta 5d": {"electrons_per_atom": 3.9, "centre_eV": -2.47, "lower_mark_eV": null, "upper_mark_eV": -0.2}, "Te 5s": {"electrons_per_atom": 1.8, "centre_eV": -11.04, "lower_mark_eV": -11.9, "upper_mark_eV": -8.5}, "Te 5p": {"electrons_per_atom": 4.4, "centre_eV": -2.62, "lower_mark_eV": -5.0, "upper_mark_eV": -0.6}, "Se 4p": {"electrons_per_atom": 4.3, "centre_eV": -3.5, "lower_mark_eV": -5.2, "upper_mark_eV": -1.6}}, "states_at_the_fermi_level_per_eV_per_atom": 0.62, "mean_states_per_eV_per_atom_in_ranges_from_the_fermi_level": {"−1.5 to 0 eV": 0.79, "−0.3 to 0 eV": 1.51, "0 to 0.3 eV": 0.26, "0 to 1.5 eV": 0.36}, "shares_at_the_fermi_level_percent": {"Ta 5d": 42, "Te 5p": 40, "Cu 3d": 9, "Se 4p": 5, "the rest": 4}, "states_at_the_fermi_level_per_eV_per_atom_of_its_element": {"Cu 3d": 0.72, "Ta 5d": 0.84, "Te 5s": 0.008, "Te 5p": 0.8, "Se 4p": 0.099}}, "ground_state": {"method": "r²SCAN", "program": "our DFT code", "energy_above_hull_meV_per_atom": 15, "magnetic_order": "none"}, "notes_on_the_results": {"notes": ["Part of Ta 5d lies far down, among the s bands, which pull its lower mark down to −7.4 eV, so that isn't given as a value.", "Within 1.5 eV of the Fermi level the density of states, per eV and atom and averaged over about 0.1 eV, is highest (1.72) at +0.90 eV. It stays above half of that from +0.78 to +1.03 eV. Within 1.5 eV of the Fermi level it is lowest (0.000) at the upper end of that range.", "The remaining notes are on the crystal's structure and ground state.", "Spin–orbit coupling takes the ground state's density of states at the Fermi level from 0.62 to 0.49 per eV per atom."]}, "run_times": {"this_property": ["Our DFT code, r²SCAN single point with density of states (13 atoms, 6×6×6 k-mesh, 11×11×11 k-mesh for the density of states): 30 s on 16 vCPUs (AMD EPYC)."]}}